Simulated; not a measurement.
{"material": "P6₃/mmc SrCuAs(0001) on Pnma BiF₃(100)", "family": "junctions of semiconductors and insulators", "design": {"substrate": "BiF3", "film": "SrCuAs", "fit": 1}, "method": "One abrupt interface between two stoichiometric slabs in vacuum, at 0 K, with the film strained to the substrate. Indices are on the axes of each space group's standard setting. Each crystal was relaxed beforehand in r²SCAN+rVV10 in VASP. The learned potential PET-MAD ranked its faces and endings, and with D3 chose the arrangement, and but for magnetic metals and some other magnets set the film's thinning and inner displacements and each slab's far face, which DFT holds as they are. r²SCAN+rVV10 in our DFT code (PAW, 480 eV, dipole correction) relaxed up to 6 Å on each side of the interface, and the same atoms of each slab alone, for up to three pairs of endings. The values are those of the pair with the highest work of separation less the cost of its two cuts, which is the potential's less what the bare slabs gain in DFT. Band edges are those of the unstrained bulk crystals in HSE06, plus any spin–orbit shift, lined up by the atoms' potentials in each slab's middle, and followed to the interface along any field there. The spin–orbit shifts of BiF₃ and SrCuAs are HSE06's own, on that build. They're how far the whole zone's edges move, against the mean potential, when the coupling is turned on.", "check_against_measurements": {"summary": "The valence offsets were compared with published measurements on 103 pairs, whatever face was measured, and the conduction offsets on 40, many of them derived from measured gaps. They were 0.91 and 0.93 eV off (root mean square). Half of the valence offsets were within 0.38 eV, but 19 missed by over 1 eV, and the worst by 3.9 eV. Sorted afterwards, those with a face that is said to be made neutral by a partly filled plane, or with a warning of a field, did no better than predicting no change, and those with a gap of over 6 eV were about 1.2 eV off. The work and the dipole are unchecked. About a fifth of the library was added after this comparison: most of its magnets, ordered alloys and semimetals, every crystal of over 24 atoms, and those with Pr, Nd or a noble gas.", "properties": {"valence offset": {"bar": "missed, with a mean error in a change of 0.92 eV, against a bar of 0.35 and 1.76 for predicting no change", "least_change_taken_as_resolved": "0.95 eV"}, "conduction offset": {"bar": "missed, with a mean error in a change of 0.70 eV, against a bar of 0.35 and 1.42 for predicting no change", "least_change_taken_as_resolved": "0.95 eV"}}}, "warnings": ["Nothing tests how far the two crystals would react in time, or whether this interface could be grown. Other faces, endings or oxygen contents can give very different values."], "caution": "Some of these results are doubtful; see the notes after them.", "substrate": {"formula": "BiF3", "space_group": "Pnma", "lattice_lengths_A": [6.781, 7.146, 4.369], "face": "(100)", "cells_in_the_ending": 1, "outer_planes_before_relaxing": "F, BiF₂ at 1.1 Å, BiF₂ at 2.5 Å (the cut goes through a plane of F₂, and leaves it partly filled, with F)", "on_the_relaxed_bare_face": "each element's outermost atom lies at a depth of 0.0 Å for F and 1.1 Å for Bi", "hse06_gap_eV": 5.42, "r2scan_rvv10_gap_without_spin_orbit_coupling_eV": 5.67, "spin_orbit_coupling_included": true, "bare_ionisation_energy_eV": 9.36, "bare_electron_affinity_eV": 3.95}, "film": {"formula": "SrCuAs", "space_group": "P6_3/mmc", "lattice_lengths_A": [4.242, 4.242, 8.512], "face": "(0001)", "cells_in_the_ending": 2, "outer_planes_before_relaxing": "Sr, Cu₂As₂ at 2.1 Å", "on_the_relaxed_bare_face": "each element's outermost atom lies at a depth of 0.0 Å for Sr, 1.6 Å for As and 1.7 Å for Cu", "note": "The lattice lengths are the unstrained crystal's, and the bare levels the strained film's.", "hse06_gap_eV": 0.5, "r2scan_rvv10_gap_without_spin_orbit_coupling_eV": 0.11, "spin_orbit_coupling_included": true, "bare_ionisation_energy_eV": 1.94, "bare_electron_affinity_eV": 1.44}, "fit": "2 cells of SrCuAs(0001) on 1 of BiF₃(100), with [2-1-10] along [001], in 31.2 Å² and 84 atoms; the film is strained by +3.0% and −2.7% in the plane and +0.2% along its normal", "values": {"valence_offset_eV": 4.19, "conduction_offset_eV": -0.72, "work_of_separation_J_per_m2": 2.33, "shortest_distance_across_A": 2.21, "interface_dipole_eV": -3.24, "alignment": "straddling (type I), with the lower conduction edge in SrCuAs and the higher valence edge in SrCuAs"}, "standard_errors": {}, "definitions": {"valence_offset_eV": "The film's valence edge less the substrate's.", "conduction_offset_eV": "The film's conduction edge less the substrate's.", "work_of_separation_J_per_m2": "The energy to part the interface into two relaxed slabs, with the film still strained.", "shortest_distance_across_A": "The shortest distance between an atom of the substrate and one of the film.", "interface_dipole_eV": "How far joining raises the film's levels against the substrate's, from where a common vacuum level puts them."}, "search": ["the learned potential PET-MAD, with D3's dispersion, relaxed 32 placings of 2 pairs of endings, and has a work of separation of 2.41 J/m² for this one", "BiF₃ ends, before relaxing and in one cell of its face, in F, BiF₂ at 1.1 Å, BiF₂ at 2.5 Å (the cut goes through a plane of F₂, and leaves it partly filled, with F)", "SrCuAs(0001) is made neutral by a partly filled outer plane, and ends, before relaxing and in 2 cells of its face, in Sr, Cu₂As₂ at 2.1 Å"], "other_endings": ["in the same DFT with BiF₃ ending in BiF₂, F₂ at 1.1 Å, BiF₂ at 2.1 Å, which ranks 0.25 J/m² behind: valence offset +4.85 eV, conduction offset −0.07 eV, dipole −1.60 eV and work of separation 2.13 J/m², with a bare ionisation energy of 8.37 eV for BiF₃ and Sr–F nearest across (its joined cell's furthest atom, of Bi, moved 2.34 Å; less sure, for next to no gap in the joined cell, states deep in a bare slab's gap, a rearranged joined cell and the start of a reaction or of mixing)"], "bonding": "shortest distance across 2.21 Å (Cu–F, the film's atom first); contacts within 1.17 times their covalent radii and 0.7 Å of both atoms' shortest: Sr–F 19.2 per nm² at 2.37–2.71 Å, As–Bi 6.4 per nm² at 2.87–3.10 Å, Cu–Bi 6.4 per nm² at 2.88–2.98 Å", "structure": {"cell_A": [[4.369, 0.0, 0.0], [0.0, 7.146, 0.0], [0.0, 0.0, 60.48]], "symbols": "F Bi F F F F Bi F F Bi F F F F Bi F F Bi F F F F Bi F F Bi F F F F Bi F F Bi F F F F Bi F F Bi F F F F Bi F Sr Cu As Cu As Sr Sr Cu As Cu As Sr Sr Cu As Cu As Sr Sr Cu As Cu As Sr Sr Cu As Cu As Sr Sr Cu As Cu As Sr", "substrate_atoms": 48, "positions_from_the_learned_potential_A": [[2.31, 1.78, 7.07], [4.09, 1.78, 8.24], [0.43, 4.01, 8.32], [0.44, 6.7, 8.31], [2.66, 3.04, 9.52], [2.66, 0.52, 9.52], [1.62, 5.35, 9.62], [0.3, 1.78, 10.55], [4.08, 5.36, 10.69], [2.44, 1.78, 11.52], [1.73, 4.06, 11.69], [1.74, 6.66, 11.69], [3.94, 3.09, 12.9], [3.94, 0.49, 12.9], [0.3, 5.36, 13.13], [1.88, 1.79, 13.91], [2.48, 5.36, 14.11], [4.07, 1.79, 14.9], [0.43, 4.06, 15.12], [0.43, 6.66, 15.12], [2.61, 3.09, 16.29], [2.61, 0.49, 16.29], [1.89, 5.36, 16.52], [0.3, 1.79, 17.3], [4.07, 5.36, 17.5], [2.48, 1.79, 18.29], [1.76, 4.06, 18.51], [1.76, 6.66, 18.51], [3.94, 3.09, 19.68], [3.94, 0.49, 19.68], [0.3, 5.36, 19.91], [1.88, 1.79, 20.7], [2.48, 5.36, 20.89], [4.07, 1.79, 21.68], [0.42, 4.03, 21.91], [0.45, 6.71, 21.92], [2.56, 3.06, 23.16], [2.62, 0.54, 23.16], [1.75, 5.33, 23.4], [0.4, 1.88, 24.22], [4.02, 5.3, 24.21], [2.36, 1.79, 25.05], [1.74, 4.02, 25.46], [1.58, 6.8, 25.26], [3.56, 7.12, 27.21], [3.63, 4.43, 27.81], [3.74, 1.85, 28.62], [1.33, 1.7, 27.21], [3.63, 2.23, 53.41], [3.63, 6.88, 51.69], [1.45, 0.93, 51.75], [1.45, 3.41, 51.58], [3.63, 4.54, 51.55], [3.63, 2.14, 49.5], [1.45, 5.74, 49.53], [1.45, 0.94, 47.4], [3.64, 6.92, 47.4], [3.63, 4.52, 47.4], [1.45, 3.34, 47.4], [3.63, 2.14, 45.27], [1.45, 5.72, 45.27], [3.63, 6.92, 43.14], [1.45, 0.95, 43.13], [1.45, 3.35, 43.14], [3.63, 4.52, 43.13], [3.63, 2.15, 41.0], [1.45, 5.72, 41.0], [1.45, 0.94, 38.87], [3.64, 6.92, 38.87], [3.63, 4.52, 38.87], [1.45, 3.34, 38.87], [3.63, 2.14, 36.74], [1.45, 5.72, 36.74], [3.63, 6.92, 34.6], [1.45, 0.95, 34.6], [1.45, 3.35, 34.6], [3.63, 4.52, 34.6], [3.63, 2.17, 32.49], [1.45, 5.68, 32.46], [1.46, 0.9, 30.37], [3.64, 6.86, 30.51], [3.62, 4.47, 30.01], [1.44, 3.32, 30.42], [1.4, 5.62, 27.31]], "relaxed_positions_A": [[2.31, 1.78, 7.07], [4.09, 1.78, 8.24], [0.43, 4.01, 8.32], [0.44, 6.7, 8.31], [2.66, 3.04, 9.52], [2.66, 0.52, 9.52], [1.62, 5.35, 9.62], [0.3, 1.78, 10.55], [4.08, 5.36, 10.69], [2.44, 1.78, 11.52], [1.73, 4.06, 11.69], [1.74, 6.66, 11.69], [3.94, 3.09, 12.9], [3.94, 0.49, 12.9], [0.3, 5.36, 13.13], [1.88, 1.79, 13.91], [2.48, 5.36, 14.11], [4.07, 1.79, 14.9], [0.43, 4.06, 15.12], [0.43, 6.66, 15.12], [2.61, 3.09, 16.29], [2.61, 0.49, 16.29], [1.89, 5.36, 16.52], [0.3, 1.79, 17.3], [4.07, 5.36, 17.5], [2.48, 1.79, 18.29], [1.76, 4.06, 18.51], [1.76, 6.66, 18.51], [3.94, 3.09, 19.68], [3.94, 0.49, 19.68], [0.3, 5.36, 19.91], [1.88, 1.79, 20.7], [2.48, 5.36, 20.89], [4.07, 1.79, 21.68], [0.47, 4.03, 21.88], [0.48, 6.7, 21.89], [2.58, 3.06, 23.12], [2.64, 0.53, 23.13], [1.77, 5.33, 23.4], [0.42, 1.88, 24.17], [4.03, 5.31, 24.2], [2.37, 1.78, 25.04], [1.74, 4.03, 25.42], [1.57, 6.82, 25.24], [3.53, 7.17, 27.12], [3.59, 4.47, 27.76], [3.69, 1.86, 28.59], [1.29, 1.78, 27.1], [3.61, 2.21, 53.4], [3.61, 6.86, 51.69], [1.43, 0.92, 51.74], [1.43, 3.4, 51.57], [3.61, 4.52, 51.54], [3.61, 2.12, 49.49], [1.43, 5.72, 49.52], [1.43, 0.93, 47.39], [3.62, 6.9, 47.39], [3.61, 4.5, 47.39], [1.43, 3.33, 47.39], [3.61, 2.13, 45.26], [1.43, 5.7, 45.26], [3.61, 6.91, 43.13], [1.43, 0.93, 43.13], [1.43, 3.34, 43.13], [3.61, 4.51, 43.13], [3.61, 2.13, 40.99], [1.43, 5.71, 40.99], [1.43, 0.93, 38.86], [3.62, 6.9, 38.86], [3.61, 4.5, 38.86], [1.43, 3.33, 38.86], [3.61, 2.13, 36.73], [1.43, 5.7, 36.73], [3.61, 6.91, 34.6], [1.43, 0.93, 34.59], [1.43, 3.34, 34.6], [3.61, 4.51, 34.59], [3.61, 2.16, 32.49], [1.42, 5.66, 32.45], [1.44, 0.88, 30.27], [3.61, 6.85, 30.48], [3.59, 4.47, 29.98], [1.42, 3.3, 30.37], [1.37, 5.61, 27.28]], "largest_force_eV_per_A": 0.108}, "notes_on_the_results": {"warnings": ["BiF₃'s bare levels, and so the dipole, are those of its partly filled plane, and may be far from a real surface's. So may the line-up, where the crystals hardly bond.", "Alone, the slab of SrCuAs has states deep in its gap, as a face that isn't fully reconstructed does. Its bare levels, the dipole and the work may therefore be far from a real surface's, and so may the line-up where the crystals hardly bond.", "The joined cell has next to no gap in r²SCAN, so the offsets depend on how the states there are filled.", "The joined cell has rearranged, moving an atom of Bi in BiF₃ by 4.2 Å, and another search could end elsewhere.", "The crystals have begun to react or mix, and the values include that. These atoms have lost at least half of their shortest bonds to their own crystal, and are bonded to the other: 1 F of BiF₃ (from Bi to Sr).", "The comparison with measurements had no search of the whole zone, and took every spin–orbit shift from r²SCAN, so it doesn't test how the edges of BiF₃ and SrCuAs are found here."]}, "run_times": ["structure search with the learned potential PET-MAD and D3 (84 atoms): 400 s on 16 vCPUs (AMD EPYC).", "r²SCAN+rVV10 potentials and edges of a bulk crystal in our DFT code, 2 runs (6 to 16 atoms): 6 to 8 s each on 16 vCPUs (AMD EPYC).", "HSE06 band edges of a bulk crystal in our DFT code, 2 runs (6 to 16 atoms): 10 to 12 s each on 16 vCPUs (AMD EPYC, Intel Xeon).", "r²SCAN+rVV10 relaxation of a slab in our DFT code, 4 runs (48 to 84 atoms): 50 to 391 s each on 16 vCPUs (AMD EPYC, Intel Xeon).", "r²SCAN+rVV10 single point of a slab in our DFT code, 3 runs (36 to 84 atoms): 227 to 919 s each on 16 vCPUs (AMD EPYC).", "r²SCAN+rVV10 single point of a slab in our DFT code, 2 runs (48 atoms): 35 to 63 s each on 16 vCPUs (Intel Xeon).", "r²SCAN+rVV10 relaxation of a slab in our DFT code (36 atoms): 211 s on 16 vCPUs (AMD EPYC).", "HSE06 band edges of BiF₃, at listed points and over the zone, in our DFT code (16 atoms): 13 s on 16 vCPUs (AMD EPYC).", "HSE06 band edges of BiF₃ over the zone, without and with spin–orbit coupling, each started from r²SCAN, in our DFT code (16 atoms): 72 s on 16 vCPUs (Intel Xeon).", "HSE06 band edges of SrCuAs, at listed points and over the zone, in our DFT code (6 atoms): 15 s on 16 vCPUs (AMD EPYC).", "HSE06 band edges of SrCuAs over the zone, without and with spin–orbit coupling, each started from r²SCAN, in our DFT code (6 atoms): 135 s on 16 vCPUs (Intel Xeon)."]}